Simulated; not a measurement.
{"material": "amorphous As₁₆Ge₁₁Si₇Te₆₆", "family": "chalcogenide glasses", "design": {"Ge": 11, "As": 16, "Sb": 0, "Si": 7, "Ga": 0, "chalcogens": {"Te": 100}}, "nominal_atomic_percent": {"As": 16, "Ge": 11, "Si": 7, "Te": 66.0}, "method": "One small cell of this glass, which a learned potential quenched from the melt. r²SCAN-D3 in the DFT code relaxed the atoms without spin, in a cell whose volume the potential had set, and HSE06 was run on the result. A gap lies between a cell's highest filled and lowest empty levels at Γ. The gap without tail states leaves about four orbitals per hundred atoms out of each band. The formation energy is from the elements' crystals, with no correction. The quench is many orders of magnitude faster than any real melt's, and the glass has no hydrogen or pores, so a deposited film may be denser or lighter. This composition may crystallise or unmix when it is really melted. In tests r²SCAN-D3 lowered the potential's resting cells by 20 to 75 meV/atom, so the potential's structures are approximate.", "check_against_measurements": "None of these values has been checked against measurements.", "atoms_in_the_cell": {"As": 12, "Ge": 9, "Si": 6, "Te": 53}, "shows_crystalline_order": false, "formation_energy_ev_per_atom": 0.062, "r2scan_gap_ev": 0.736, "r2scan_gap_without_tail_states_ev": 1.211, "hse06_gap_ev": 1.077, "hse06_gap_without_tail_states_ev": 1.609, "relaxation": {"converged": true, "steps": 28, "energy_change_ev": -3.171, "largest_force_left_ev_per_angstrom": 0.026}, "structure_from_the_learned_potential": {"cubic_cell_side_angstrom": 14.019, "positions_angstrom": {"As": [[2.78, 1.739, 3.434], [5.584, 5.199, 3.096], [13.702, 5.317, 1.622], [13.038, 9.498, 2.122], [6.236, 9.118, 7.997], [7.944, 6.035, 3.112], [11.349, 5.971, 2.291], [1.395, 3.754, 4.177], [2.874, 7.625, 8.367], [6.99, 3.179, 9.509], [3.867, 9.865, 7.808], [5.247, 10.327, 11.666]], "Ge": [[13.964, 12.136, 10.999], [13.258, 3.266, 6.787], [12.969, 10.328, 4.457], [10.3, 10.746, 9.385], [13.756, 1.876, 10.423], [2.323, 5.404, 12.944], [13.362, 5.705, 9.423], [8.048, 7.168, 0.893], [12.705, 6.674, 5.379]], "Si": [[3.458, 10.513, 10.085], [5.156, 5.301, 0.726], [4.64, 13.298, 5.406], [6.909, 11.781, 10.75], [6.879, 11.383, 8.441], [5.96, 12.489, 2.587]], "Te": [[10.692, 0.055, 1.493], [10.172, 12.793, 3.87], [9.592, 2.067, 12.278], [2.267, 0.116, 5.431], [2.405, 12.782, 10.354], [9.133, 3.679, 5.05], [9.227, 11.44, 11.711], [2.332, 2.179, 10.571], [2.541, 4.933, 10.358], [8.055, 11.266, 1.86], [1.622, 9.323, 2.034], [12.758, 11.437, 8.81], [4.747, 7.545, 3.993], [0.007, 10.191, 12.697], [1.256, 9.986, 5.594], [0.425, 7.907, 7.252], [1.424, 6.661, 3.155], [4.639, 13.224, 0.543], [11.493, 5.144, 7.435], [1.869, 8.619, 10.667], [13.066, 1.008, 8.07], [3.484, 3.468, 0.314], [10.756, 3.794, 0.877], [3.972, 7.294, 13.765], [5.319, 5.426, 7.019], [9.363, 1.289, 6.4], [6.47, 9.271, 0.726], [11.079, 8.822, 5.394], [6.353, 0.527, 3.999], [6.204, 8.22, 10.462], [12.365, 3.899, 11.205], [9.231, 1.789, 9.238], [14.016, 6.584, 13.398], [12.769, 12.884, 4.845], [6.063, 0.133, 11.085], [0.951, 1.032, 1.7], [7.38, 0.827, 13.469], [10.035, 8.158, 9.033], [2.032, 12.527, 1.298], [7.432, 8.051, 4.652], [12.075, 7.679, 10.753], [9.063, 11.843, 7.343], [12.534, 11.663, 0.68], [7.258, 5.201, 13.385], [10.538, 7.691, 0.44], [12.939, 2.85, 4.227], [8.877, 2.426, 2.456], [12.943, 0.166, 12.226], [7.725, 5.465, 8.39], [4.67, 11.067, 4.243], [5.296, 13.305, 7.864], [1.74, 4.094, 6.751], [5.37, 2.652, 7.481]]}}, "structure_relaxed_by_dft": {"cubic_cell_side_angstrom": 14.019, "positions_angstrom": {"As": [[2.841, 1.885, 3.265], [5.489, 5.099, 3.213], [13.953, 5.505, 2.11], [13.076, 9.511, 1.974], [5.981, 9.184, 7.868], [7.909, 5.653, 3.364], [11.543, 5.766, 2.751], [1.72, 3.947, 4.102], [2.72, 7.817, 8.324], [7.378, 2.53, 9.625], [3.705, 10.068, 7.882], [5.386, 10.411, 11.566]], "Ge": [[13.705, 12.152, 10.982], [13.949, 3.565, 7.15], [13.165, 10.483, 4.261], [10.338, 10.842, 9.175], [13.594, 1.973, 10.517], [2.258, 5.513, 13.122], [12.89, 6.253, 10.708], [8.19, 6.819, 1.235], [13.49, 6.796, 5.499]], "Si": [[3.414, 10.562, 10.214], [5.141, 5.327, 0.826], [4.726, 13.239, 4.989], [6.896, 11.925, 10.476], [6.875, 11.399, 8.161], [5.752, 12.411, 2.078]], "Te": [[9.975, 0.118, 1.133], [10.119, 12.133, 3.289], [9.222, 1.598, 12.534], [2.462, 0.279, 5.284], [2.232, 12.721, 10.77], [9.986, 3.637, 6.101], [9.187, 11.573, 11.423], [2.168, 2.319, 10.768], [2.389, 5.043, 10.544], [7.811, 11.481, 0.86], [1.552, 9.407, 1.148], [12.638, 12.008, 8.615], [4.842, 7.482, 4.161], [12.991, 10.043, 12.249], [1.437, 10.517, 5.526], [0.379, 8.609, 7.292], [1.379, 7.559, 3.218], [3.988, 12.721, 0.263], [12.532, 5.705, 7.889], [1.951, 8.546, 10.748], [13.314, 1.194, 8.036], [3.392, 3.536, 0.371], [11.137, 3.809, 1.044], [3.969, 7.352, 13.862], [6.138, 5.319, 7.326], [9.23, 0.977, 6.315], [6.824, 8.894, 0.357], [11.522, 8.641, 5.216], [6.278, 0.49, 3.446], [6.229, 8.311, 10.32], [11.849, 3.803, 11.039], [9.422, 0.993, 9.07], [13.794, 6.224, 13.651], [12.349, 12.874, 4.716], [5.765, 0.273, 10.818], [0.831, 1.318, 1.66], [6.634, 1.113, 13.309], [10.19, 8.272, 8.765], [1.56, 12.66, 1.577], [7.57, 7.812, 4.829], [10.335, 7.164, 11.261], [9.059, 11.556, 6.963], [11.856, 11.313, 0.49], [7.318, 4.923, 13.662], [10.614, 7.699, 1.194], [13.31, 3.043, 4.668], [9.364, 2.344, 2.626], [12.822, 0.198, 12.269], [8.685, 4.781, 8.285], [4.91, 10.941, 3.953], [5.231, 13.199, 7.487], [2.394, 4.397, 6.623], [5.513, 2.594, 7.766]]}}, "run_times": ["a learned potential's quench at 0.5 K/ps in LAMMPS, 4 melts to a run, 4 runs (400 atoms): 4,824 to 4,891 s each on 4 vCPUs (AMD EPYC).", "a learned potential's quench of 6 small cells in LAMMPS (79 atoms): 162 s on 4 vCPUs (AMD EPYC).", "r²SCAN-D3 relaxation, 6 runs (77 to 82 atoms): 118 to 438 s each on 16 vCPUs (AMD EPYC).", "r²SCAN-D3 single point, 6 runs (77 to 82 atoms): 9 to 25 s each on 16 vCPUs (AMD EPYC, Intel Xeon).", "HSE06 single point, 6 runs (77 to 82 atoms): 27 to 51 s each on 16 vCPUs (AMD EPYC, Intel Xeon)."]}